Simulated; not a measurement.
{"property": "local vibrational modes of a defect", "host": "zinc-blende GaAs", "formula": "GaAs", "defect": "Be on a site of Ga paired with a vacancy of Ga", "symbol": "Be_Ga–v_Ga", "charge": "-1", "space_group_of_the_host": "F-43m", "series": ["Local modes of Be on a site of Ga paired with another defect, in zinc-blende GaAs", "Local modes of Be_Ga–v_Ga in zinc-blende GaAs, by charge", "Local modes of Be_Ga–v_Ga(-1) across hosts"], "method": "Every value is calculated by DFT, and not measured, in the plane-wave PAW program VASP 6.6.1, and is in the meta-GGA r²SCAN unless it's under another method's name. The cell has 64 sites, on the lattice of r²SCAN in our DFT code, with a shifted 2×2×2 k-mesh, a cutoff of 500 eV and the PAW files As_GW, Be and Ga_d_GW. Its charge has a uniform background, and its forces no correction for that. Each run began with a rough one in PBEsol, from neutral atoms, whose mismatch in charge can set off a BRMIX warning there. The form and spin that it starts from were the lowest at this charge in HSE06, in a search of many sites, shapes and spins in our DFT code, on an earlier build, in which this charge is stable for some Fermi levels. That leaves out states whose carrier spreads into the host's bands. Such a search misses a lower form in about 4% of cases. r²SCAN relaxed that start, and moved the light atom (Be#1) by ±0.02 Å along three axes. The other force constants began as the perfect supercell's in r²SCAN, with guessed springs for new bonds. Those that a local mode needs were then calculated, by further moves along it, until at least 95% of it lay along calculated moves. That analysis is by our own code. To compare methods, r²SCAN, the screened hybrid HSE06 and the GGAs PBEsol and RPBE were each set to relax the defect in a cell of 64 sites with one k-point, and to move it there along the highest of those modes, up to three (only the highest of a degenerate set), allowing for a small change in their shape. All keep that one lattice. Each method's own would change its values. There is no dispersion term, spin–orbit coupling, temperature or zero-point expansion of the lattice.", "lab_check": "For modes of heavier atoms, r²SCAN passed a check against 45 measured lines in semiconductors, with none in an oxide. It found no mode for one. Its harmonic values of the rest were 2.0% off on average and 9% at worst, and its changes between defects in one host were 8% off, with the right sign in 269 of the 270 that were over 3%. HSE06 was about 2% off, and PBEsol and RPBE 3 to 4% too low. Over both H and heavier atoms, 45 isotope shifts were 4.6% off. Most of the measured lines were read in abstracts, reviews and tables, and no mode in a gap of the host's bands was among them.", "known_error": "No larger cell was tried in this host. In silicon, a cell of this size with this k-mesh mostly gave wavenumbers up to 3% lower than one of 216 sites, and another structure for H beside Pt or Ag. Harder PAW files at 950 eV changed 115 defects' modes by 0.5% on average and 7% at most. Moving every atom changed three defects' by at most 0.2%. A mode near a band's edge can count as local in one cell and not in another, and one can be missed if it's weakly localised, above all in a gap, or if it lies mostly on a displaced neighbour. Under 1,000 cm⁻¹ HSE06's values, which come from its forces, are now and then rough. ", "definitions": "A local mode here lies outside the perfect crystal's phonon bands (over 1% above their top, or in a gap and 2.5% clear of them), and has at least 30% of its kinetic energy on the light atoms and their neighbours. The defect's other atoms may have modes of their own, which are given apart, and only where they were calculated and lie over 2% above the bands. The point group is that of the atoms within about 3 Å of the defect, to 0.05 Å. Modes that it makes degenerate are given as one, at their mean, since the cell's shape and its k-points can split them, and can lower the point group too. Wavenumbers are harmonic unless they're called anharmonic, and are for each element's commonest isotope. Whether a mode shows in infrared absorption or Raman scattering isn't calculated. A light atom's force constants and own wavenumbers are with every other atom held, along its three principal axes, and aren't lines of a spectrum. Its quartiles are those of the wavenumbers among which its kinetic energy along that axis is shared once all atoms move. Inside the host's bands these are rough, since they rest mostly on the perfect crystal's force constants, and are no sharp lines. A small v is a vacancy.", "notes": ["In the search this charge was stable over less than 0.15 eV of Fermi levels in HSE06, so it may not occur in equilibrium.", "In the search another spin lay within about 0.1 eV, so its spin is undecided.", "In r²SCAN an empty level lies only 0.10 eV above a filled one of the same spin, which can soften its modes too much."], "structure_in_r²SCAN": {"shape": "One Be lies on a 4-fold site of Ga, with 4 As at 2.28 to 2.31 Å. A 4-fold site of Ga is empty, 4.02 Å from the Be.", "point_group": "Cs", "atoms_Å": {"Be#1": "0.000 0.000 0.000", "As#2": "1.348 -1.286 -1.322", "As#3": "-1.323 -1.286 1.347", "As#4": "1.267 1.417 1.268", "As#5": "-1.310 1.385 -1.310"}, "largest_force_left_eV/Å": 0.009}, "electrons_in_r²SCAN": {"net_spin_μB": 3, "moments_in_the_atoms'_spheres_μB": {"As#4": 0.34}, "least_gap_within_one_spin_at_the_k_point_eV": 0.1, "energies_of_other_net_spins_above_it_unrelaxed_with_64_sites_and_one_k_point_eV": {"1 μB": 0.01, "5 μB": 1.86}}, "top_of_the_host's_phonon_bands_in_r²SCAN": "285 cm⁻¹, from the force constants of a perfect cell of 216 sites. Those lack the long-range field of the longest longitudinal optical waves, which may lie higher, or in a gap. Without that field a gap among the optical bands can also close, and a mode in it then isn't listed.", "local_modes": [{"r²SCAN_wavenumber_cm⁻¹": 471, "degeneracy": 1, "lies": "65% above the host's phonon bands", "shares_of_its_kinetic_energy": {"Be#1": 0.93, "As#3": 0.03, "As#2": 0.03}, "moves_for_a_longest_of_1": {"Be#1": "0.71 0.01 -0.71", "As#2": "-0.04 0.03 0.04", "As#3": "-0.04 -0.03 0.04"}, "changes_of_bonds_with_those_moves": {"Be#1–As#2": -0.88, "Be#1–As#3": 0.9}, "direction_of_Be#1's_move": "1° from a ⟨110⟩ direction", "by_method_with_64_sites_and_one_k_point_cm⁻¹": {"r²SCAN": 485, "HSE06": 509, "PBEsol": 449, "RPBE": 475}, "methods'_range_as_%_of_their_mean": 12.5}, {"r²SCAN_wavenumber_cm⁻¹": 466, "degeneracy": 1, "lies": "63% above the host's phonon bands", "shares_of_its_kinetic_energy": {"Be#1": 0.93, "As#4": 0.03}, "moves_for_a_longest_of_1": {"Be#1": "-0.15 -0.97 -0.17", "As#4": "0.03 0.04 0.03"}, "changes_of_bonds_with_those_moves": {"Be#1–As#2": -0.6, "Be#1–As#3": -0.58, "Be#1–As#4": 0.84, "Be#1–As#5": 0.43}, "direction_of_Be#1's_move": "13° from a ⟨100⟩ direction", "by_method_with_64_sites_and_one_k_point_cm⁻¹": {"r²SCAN": 470, "HSE06": 489, "PBEsol": 387, "RPBE": 397}, "methods'_range_as_%_of_their_mean": 23.5}, {"r²SCAN_wavenumber_cm⁻¹": 429, "degeneracy": 1, "lies": "51% above the host's phonon bands", "shares_of_its_kinetic_energy": {"Be#1": 0.93, "As#5": 0.04, "As#4": 0.02}, "moves_for_a_longest_of_1": {"Be#1": "0.69 -0.23 0.69", "As#4": "-0.03 -0.03 -0.03", "As#5": "-0.04 0.04 -0.04"}, "changes_of_bonds_with_those_moves": {"Be#1–As#2": -0.15, "Be#1–As#3": -0.15, "Be#1–As#4": -0.68, "Be#1–As#5": 0.99}, "direction_of_Be#1's_move": "13° from a ⟨110⟩ direction", "by_method_with_64_sites_and_one_k_point_cm⁻¹": {"r²SCAN": 428, "HSE06": 446, "PBEsol": 451, "RPBE": 470}, "methods'_range_as_%_of_their_mean": 9.2}], "light_atoms_in_r²SCAN": [{"atom": "Be#1", "neighbours_Å": {"As#2": 2.284, "As#3": 2.284, "As#4": 2.285, "As#5": 2.313}, "principal_axes": [{"axis": "0.71 0.01 -0.71", "force_constant_eV/Å²": 6.93, "own_wavenumber_cm⁻¹": 457, "quartiles_cm⁻¹": [470, 470, 470]}, {"axis": "-0.16 -0.97 -0.18", "force_constant_eV/Å²": 6.75, "own_wavenumber_cm⁻¹": 451, "quartiles_cm⁻¹": [470, 470, 470]}, {"axis": "0.69 -0.23 0.69", "force_constant_eV/Å²": 5.73, "own_wavenumber_cm⁻¹": 416, "quartiles_cm⁻¹": [430, 430, 430]}]}], "bonds_by_method_with_64_sites_and_one_k_point_Å": {"mean from Be#1 to As#2, As#3, As#4 and As#5": {"r²SCAN": 2.289, "HSE06": 2.281, "PBEsol": 2.303, "RPBE": 2.288}}, "host_crystal": {"primitive_cell_Å": ["2.8340 -2.8341 0.0000", "-2.8340 0.0000 -2.8340", "2.8340 2.8341 0.0000"], "supercell_matrices": {"64 sites": [[2, 4, 2], [2, 0, 2], [2, 0, -2]]}}, "run_times": ["r²SCAN relaxation, force constants and local modes, in VASP, in the small cell, on a 2×2×2 k-mesh (63 atoms): 3,347 s on 32 vCPUs (AMD EPYC).", "r²SCAN relaxation and displacements, in VASP, in the small cell (63 atoms): 785 s on 32 vCPUs (AMD EPYC).", "HSE06 relaxation and displacements, in VASP, in the small cell (63 atoms): 2,597 s on 32 vCPUs (AMD EPYC).", "PBEsol relaxation and displacements, in VASP, in the small cell (63 atoms): 1,139 s on 32 vCPUs (AMD EPYC).", "RPBE relaxation and displacements, in VASP, in the small cell (63 atoms): 1,144 s on 32 vCPUs (AMD EPYC).", "r²SCAN single point at another spin, in VASP, in the small cell, 2 runs (63 atoms): 110 to 158 s each on 32 vCPUs (Intel Xeon)."]}